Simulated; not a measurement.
{"formula": "Na2CdSi2S6", "space_group": "Cc", "property": "effective masses", "method": {"name": "r²SCAN without spin–orbit coupling or phonons, as the bare bands' conductivity masses, averaged over each edge's carriers at 300 K", "program": "The DFT code and BoltzTraP2 26.3.1", "known_error": "In our tests against HSE06 with spin–orbit coupling, r²SCAN's mean masses were 8% off for the electrons of 12 semiconductors and 13% off for the holes of nine, which were mostly too light."}, "notes": ["A carrier's mass is the harmonic mean over directions.", "The distance to the next band is the least at one k-point, among the states within 0.1 eV of the edge.", "A density-of-states mass gives the effective density of states at 300 K, and can lie under the conductivity mass where a band isn't parabolic.", "The remaining notes are on the crystal's structure and ground state.", "The gap in r²SCAN is typically 20 to 30% too narrow, by our tests."], "structure": {"cell": {"a": 7.296, "b": 12.492, "c": 11.449, "beta": 99.04}, "sites": [["Na", "4a", 0, 0.0117, 0], ["Na", "4a", 0.1061, 0.2989, 0.6366], ["Cd", "4a", 0.1664, 0.2502, 0.2873], ["Si", "4a", 0.0376, 0.365, 0.0126], ["Si", "4a", 0.3547, 0.024, 0.7635], ["S", "4a", 0.0991, 0.4348, 0.8494], ["S", "4a", 0.1013, 0.0511, 0.2727], ["S", "4a", 0.2952, 0.3427, 0.1193], ["S", "4a", 0.3492, 0.1822, 0.8172], ["S", "4a", 0.3743, 0.2743, 0.4868], ["S", "4a", 0.392, 0.0013, 0.5795]], "relaxed_in": "r²SCAN", "starting_structure": "a guess, made by putting other elements into another crystal's structure, and relaxing or resizing it with learned potentials"}, "values": {"electron_mass_mₑ": 0.59, "electron_masses_by_direction_mₑ": {"at 13° from the normal to the bc plane": 0.46, "along b": 0.63, "at 13° from c": 0.76}, "electron_density_of_states_mass_mₑ": 0.51, "effective_density_of_conduction_states_at_300_K_per_cm3": 9e+18, "conduction_bottom_at": "Γ", "distance_to_the_next_conduction_band_eV": 0.07, "hole_mass_mₑ": 2.6, "hole_masses_by_direction_mₑ": {"along b": 2.0, "at 5° from c": 2.4, "at 5° from the normal to the bc plane": 4.1}, "hole_density_of_states_mass_mₑ": 2.7, "effective_density_of_valence_states_at_300_K_per_cm3": 1.1e+20, "valence_top_at": "Γ", "distance_to_the_next_valence_band_eV": 0.0}, "ground_state": {"method": "r²SCAN", "program": "dft", "energy_above_hull_meV_per_atom": 2, "magnetic_order": "none"}, "run_times": {"this_property": ["r²SCAN single point with band energies, 6 runs (22 atoms, 24 k-points): from 12 s (bands at 22 k-points) to 3.2 min (bands at 320 k-points) on 16 vCPUs (Intel Xeon), summing to 7.0 min.", "BoltzTraP2, band interpolation and Boltzmann transport (22 atoms, 8 bands, 522 irreducible k-points): 29 s on 4 vCPUs (AMD EPYC).", "Together these used 1.9 vCPU-hours."]}}